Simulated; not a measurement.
{"formula": "FrGaSe2", "space_group": "C2/c", "property": "band gap", "method": {"name": "HSE06, without phonons or spin–orbit coupling, but for the values that name the coupling", "program": "dft", "known_error": "In our tests on 150 semiconductors to which it gave 1 to 4 eV, HSE06 missed the measured gap by 0.3 eV on average, and was up to about 1 eV too narrow in ionic ones."}, "notes": ["HSE06's band edges were sought on its k-mesh, at points where the ground state's bands lie at or near their edges, and where its own levels pointed to a narrower gap. So a place that symmetry doesn't fix is usually taken from those bands, and is only rough.", "The change that spin–orbit coupling makes to the gap is from HSE06 made self-consistent with it.", "In our tests on 16 gaps under 4 eV, HSE06 with the coupling was 0.2 eV narrower than measured on average, and it can be 1 eV narrower in an ionic crystal.", "Coordinates of k are in the reciprocal axes of the conventional cell.", "The remaining notes are on the crystal's structure and ground state.", "Nearly all the compounds of Fr from which the hull is built are copies of like elements' compounds, so a missing competing phase is likelier than usual."], "values": {"band_gap_eV": 3.39, "gap_type": "indirect, but nearly direct", "valence_top_at": "near k = (0, 0.5, 0)", "conduction_bottom_at": "Γ", "least_direct_gap_eV": 3.41, "least_direct_gap_at": "Γ", "band_gap_with_spin_orbit_eV": 3.32, "gap_type_with_spin_orbit": "direct, or nearly so", "least_direct_gap_with_spin_orbit_eV": 3.32}, "structure": {"cell": {"a": 7.618, "b": 12.754, "c": 6.197, "beta": 113.83}, "sites": [["Fr", "4e", 0, 0.1417, 0.25], ["Ga", "4e", 0, 0.5022, 0.25], ["Se", "8f", 0.1845, 0.3952, 0.0954]], "relaxed_in": "r²SCAN+rVV10", "starting_structure": "a guess, made by putting other elements into another crystal's structure, with its cell estimated from like compounds, by learned potentials and a fit to DFT's volumes"}, "ground_state": {"method": "r²SCAN+rVV10", "program": "dft", "energy_above_hull_meV_per_atom": 0, "band_gap_eV": 2.88, "band_gap_with_spin_orbit_eV": 2.89, "magnetic_order": "none"}, "notes_on_the_results": {"notes": ["At their nearest, the two edges' k-points lie 0.25 Å⁻¹ apart."]}, "run_times": {"this_property": ["HSE06 single point with band energies, 2 runs (8 atoms): 8 s (20 k-points, bands at 1 k-point) and 17 s (36 k-points, bands at 9 k-points) on 16 vCPUs (Intel Xeon).", "HSE06+SOC single point with band energies (8 atoms, 20 k-points, bands at 1 k-point): 7.3 min on 32 vCPUs (Intel Xeon).", "Together these used 4.0 vCPU-hours."]}}